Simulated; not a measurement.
{"formula": "Mg3Pt2Si2", "space_group": "Pbcm", "property": "plasma frequency and Fermi velocity", "method": {"name": "r²SCAN", "program": "The DFT code and BoltzTraP2 26.3.1", "known_error": "In our tests on 28 metals, its plasma frequencies missed the measured ones by 13% in the median and were mostly too high, most of all in the magnets Fe and FeSn, at 1.7 and 2.6 times the measured."}, "notes": ["BoltzTraP2 interpolated the bands from 1365 irreducible k-points. The sums over the Fermi surface are at 300 K, without spin–orbit coupling. The plasma frequency is Drude's, unscreened. All electrons are taken to have one mean free path λ, which isn't calculated. Correlations that make electrons heavier are left out."], "values": {"plasma_frequency_eV": 3.06, "rms_fermi_velocity_1e5_m_per_s": 5.04, "resistivity_times_mean_free_path_1e-16_ohm_m2": 28.0, "lowest_plasma_frequency_eV": 2.42, "highest_plasma_frequency_eV": 3.89, "resistivity_times_mean_free_path_along_best_axis_1e-16_ohm_m2": 18.2, "resistivity_times_mean_free_path_along_worst_axis_1e-16_ohm_m2": 43.4}, "structure": {"cell": {"a": 5.261, "b": 7.383, "c": 12.557}, "sites": [["Mg", "4d", 0.1286, 0.2359, 0.25], ["Mg", "8e", 0.3641, 0.6153, 0.6016], ["Pt", "8e", 0.1515, 0.5312, 0.0928], ["Si", "4c", 0.115, 0.25, 0], ["Si", "4d", 0.3835, 0.5907, 0.25]], "relaxed_in": "r²SCAN", "starting_structure": "a guess, made by putting other elements into another crystal's structure, and relaxing or resizing it with learned potentials"}, "ground_state": {"method": "r²SCAN", "program": "dft", "energy_above_hull_meV_per_atom": 0, "magnetic_order": "none"}, "notes_on_the_results": {"notes": ["The plasma frequency is 3.89 eV along b, 2.67 along a and 2.42 along c, with a root mean square of 3.06. On their own k-mesh, these sums have 0.25 states per eV and atom at the Fermi level.", "The resistivity times λ is 18.2 × 10⁻¹⁶ Ω m² along b, 34.4 along a and 43.4 along c, with a harmonic mean of 28.0."]}, "run_times": {"this_property": ["r²SCAN single point with band energies, 10 runs (28 atoms, 108 k-points): from 11 s (bands at 36 k-points) to 3.3 min (bands at 320 k-points) on 16 vCPUs, summing to 16 min.", "BoltzTraP2, band interpolation and Boltzmann transport, 5 runs (28 atoms, 7 bands): from 2 s (36 irreducible k-points) to 16 s (1,365 irreducible k-points) on 4 vCPUs, summing to 31 s.", "Together these used 4.4 vCPU-hours."]}}